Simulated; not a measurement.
{"material": "Pnma LaLuO₃(100) on Pm-3m Ca₃PN(110)", "family": "junctions of semiconductors and insulators", "design": {"substrate": "Ca3PN", "film": "LaLuO3", "fit": 1}, "method": "One abrupt interface between two stoichiometric slabs in vacuum, at 0 K, with the film strained to the substrate. Indices are on the axes of each space group's standard setting. Each crystal was relaxed beforehand in r²SCAN+rVV10 in VASP. The learned potential PET-MAD ranked its faces and endings, and with D3 chose the arrangement, and but for magnetic metals and some other magnets set the film's thinning and inner displacements and each slab's far face, which DFT holds as they are. r²SCAN+rVV10 in our DFT code (PAW, 480 eV, dipole correction) relaxed up to 6 Å on each side of the interface, and the same atoms of each slab alone, for up to three pairs of endings. The values are those of the pair with the highest work of separation less the cost of its two cuts, which is the potential's less what the bare slabs gain in DFT. Band edges are those of the unstrained bulk crystals in HSE06, plus any spin–orbit shift from r²SCAN in VASP, lined up by the atoms' potentials in each slab's middle, and followed to the interface along any field there.", "check_against_measurements": {"summary": "The valence offsets were compared with published measurements on 103 pairs, whatever face was measured, and the conduction offsets on 40, many of them derived from measured gaps. They were 0.91 and 0.93 eV off (root mean square). Half of the valence offsets were within 0.38 eV, but 19 missed by over 1 eV, and the worst by 3.9 eV. Sorted afterwards, those with a face that is said to be made neutral by a partly filled plane, or with a warning of a field, did no better than predicting no change, and those with a gap of over 6 eV were about 1.2 eV off. The work and the dipole are unchecked. About a fifth of the library was added after this comparison: most of its magnets, ordered alloys and semimetals, every crystal of over 24 atoms, and those with Pr, Nd or a noble gas.", "properties": {"valence offset": {"bar": "missed, with a mean error in a change of 0.92 eV, against a bar of 0.35 and 1.76 for predicting no change", "least_change_taken_as_resolved": "0.95 eV"}, "conduction offset": {"bar": "missed, with a mean error in a change of 0.70 eV, against a bar of 0.35 and 1.42 for predicting no change", "least_change_taken_as_resolved": "0.95 eV"}}}, "known_limit": "Where our DFT code holds a lanthanide's 4f shell in the core, it uses pslibrary's PAW files with an added f projector. That projector was set by agreement with VASP, so a repeat in VASP isn't wholly independent.", "warnings": ["The 4f electrons of Lu are held in the core, as for a trivalent atom, by pslibrary's PAW files with an added f projector that was set by agreement with VASP.", "Nothing tests how far the two crystals would react in time, or whether this interface could be grown. Other faces, endings or oxygen contents can give very different values."], "caution": "Some of these results are doubtful; see the notes after them.", "substrate": {"formula": "Ca3PN", "space_group": "Pm-3m", "lattice_lengths_A": [4.697, 4.697, 4.697], "face": "(110)", "cells_in_the_ending": 1, "outer_planes_before_relaxing": "Ca, CaPN at 1.7 Å (the cut goes through a plane of Ca₂, and leaves it partly filled, with Ca)", "on_the_relaxed_bare_face": "each element's outermost atom lies at a depth of 0.0 Å for Ca, 1.0 Å for N and 1.3 Å for P", "hse06_gap_eV": 1.62, "r2scan_rvv10_gap_without_spin_orbit_coupling_eV": 1.11, "spin_orbit_coupling_included": false, "bare_ionisation_energy_eV": 2.2, "bare_electron_affinity_eV": 0.58}, "film": {"formula": "LaLuO3", "space_group": "Pnma", "lattice_lengths_A": [5.956, 8.295, 5.778], "face": "(100)", "cells_in_the_ending": 1, "outer_planes_before_relaxing": "O₂, LaLu₂O at 1.0 Å, LaO at 1.5 Å, O₂ at 2.3 Å", "on_the_relaxed_bare_face": "each element's outermost atom lies at a depth of 0.0 Å for O, 0.6 Å for La and 0.9 Å for Lu", "note": "The lattice lengths are the unstrained crystal's, and the bare levels the strained film's.", "hse06_gap_eV": 6.56, "r2scan_rvv10_gap_without_spin_orbit_coupling_eV": 5.11, "spin_orbit_coupling_included": true, "bare_ionisation_energy_eV": 6.65, "bare_electron_affinity_eV": 0.09}, "fit": "2 cells of LaLuO₃(100) on 3 of Ca₃PN(110), with [010] along [1-11], in 93.6 Å² and 245 atoms; the film is strained by −0.4% and −1.9% in the plane and +1.1% along its normal", "values": {"valence_offset_eV": -3.61, "conduction_offset_eV": 1.33, "work_of_separation_J_per_m2": 1.01, "shortest_distance_across_A": 2.25, "interface_dipole_eV": 0.83, "alignment": "straddling (type I), with the lower conduction edge in Ca₃PN and the higher valence edge in Ca₃PN"}, "standard_errors": {}, "definitions": {"valence_offset_eV": "The film's valence edge less the substrate's.", "conduction_offset_eV": "The film's conduction edge less the substrate's.", "work_of_separation_J_per_m2": "The energy to part the interface into two relaxed slabs, with the film still strained.", "shortest_distance_across_A": "The shortest distance between an atom of the substrate and one of the film.", "interface_dipole_eV": "How far joining raises the film's levels against the substrate's, from where a common vacuum level puts them."}, "search": ["the learned potential PET-MAD, with D3's dispersion, relaxed 32 placings, and has a work of separation of 1.04 J/m² for this one", "Ca₃PN ends, before relaxing and in one cell of its face, in Ca, CaPN at 1.7 Å (the cut goes through a plane of Ca₂, and leaves it partly filled, with Ca)", "LaLuO₃ ends, before relaxing and in one cell of its face, in O₂, LaLu₂O at 1.0 Å, LaO at 1.5 Å, O₂ at 2.3 Å"], "other_endings": [], "bonding": "shortest distance across 2.25 Å (O–Ca, the film's atom first); contacts within 1.17 times their covalent radii and 0.7 Å of both atoms' shortest: O–Ca 5.3 per nm² at 2.25–2.40 Å, La–P 1.1 per nm² at 2.91 Å, Lu–P 2.1 per nm² at 3.05–3.27 Å", "structure": {"cell_A": [[4.697, 6.643, 0.0], [-9.395, 6.643, 0.0], [0.0, 0.0, 57.6]], "symbols": "Ca Ca P N Ca Ca Ca P N Ca Ca Ca P N Ca Ca Ca P N Ca Ca Ca P N Ca Ca Ca P N Ca Ca Ca P N Ca Ca Ca P N Ca Ca Ca P N Ca Ca Ca P N Ca Ca Ca P N Ca Ca Ca P N Ca Ca Ca P N Ca Ca Ca P N Ca Ca Ca P N Ca Ca Ca P N Ca Ca Ca P N Ca Ca Ca P N Ca Ca Ca P N Ca Ca Ca P N Ca Ca Ca P N Ca O O La O Lu Lu O La O O O O La O Lu Lu O La O O O O La O Lu Lu O La O O O O La O Lu Lu O La O O O O La O Lu Lu O La O O O O La O Lu Lu O La O O O O La O Lu Lu O La O O O O La O Lu Lu O La O O O O La O Lu Lu O La O O O O La O Lu Lu O La O O O O La O Lu Lu O La O O O O La O Lu Lu O La O O O O La O Lu Lu O La O O O O La O Lu Lu O La O O", "substrate_atoms": 105, "positions_from_the_learned_potential_A": [[-7.05, 5.43, 6.78], [-4.7, 9.73, 7.82], [-4.7, 6.52, 8.13], [-2.35, 10.11, 7.84], [-2.35, 8.06, 9.31], [-2.35, 11.34, 9.81], [-4.7, 6.69, 11.21], [-4.7, 9.92, 11.27], [-2.35, 6.62, 11.2], [-7.05, 4.98, 12.85], [-2.35, 8.3, 12.85], [-4.7, 9.96, 14.51], [-4.7, 6.64, 14.51], [-2.35, 9.96, 14.51], [-2.35, 8.3, 16.18], [-7.05, 4.98, 16.18], [-4.7, 6.64, 17.84], [-4.7, 9.96, 17.84], [-2.35, 6.64, 17.84], [-7.05, 4.98, 19.5], [-2.35, 8.3, 19.5], [-4.7, 9.96, 21.16], [-4.7, 6.64, 21.16], [-2.35, 9.96, 21.16], [-2.35, 8.3, 22.82], [-7.05, 4.98, 22.82], [-4.69, 6.88, 24.37], [-4.73, 9.96, 24.37], [-2.33, 6.62, 24.54], [-6.58, 4.74, 25.95], [-2.42, 8.15, 26.33], [-4.62, 10.0, 27.62], [-4.69, 6.74, 27.41], [-2.26, 10.05, 27.81], [-6.86, 5.48, 28.92], [2.34, 5.43, 6.78], [-0.0, 3.08, 7.82], [-4.7, 13.17, 8.13], [2.34, 3.47, 7.84], [-7.05, 8.06, 9.31], [2.35, 4.7, 9.81], [-0.0, 0.04, 11.21], [-0.01, 3.27, 11.27], [-7.05, 6.62, 11.2], [2.35, 4.98, 12.85], [-7.05, 8.3, 12.85], [0.0, 3.32, 14.51], [0.0, 0.0, 14.51], [2.35, 3.32, 14.51], [-7.05, 8.3, 16.18], [2.35, 4.98, 16.18], [0.0, 0.0, 17.84], [0.0, 3.32, 17.84], [-7.05, 6.64, 17.84], [2.35, 4.98, 19.5], [-7.05, 8.3, 19.5], [0.0, 3.32, 21.16], [0.0, 0.0, 21.16], [2.35, 3.32, 21.16], [-7.05, 8.3, 22.82], [2.35, 4.98, 22.82], [-4.65, 13.12, 24.59], [-0.08, 3.32, 24.31], [-7.01, 6.62, 24.45], [2.13, 4.59, 25.85], [-7.02, 8.11, 26.36], [0.32, 2.94, 28.66], [-9.16, 6.65, 27.53], [2.44, 3.62, 27.9], [2.61, 5.78, 28.81], [-2.35, 5.43, 6.78], [-0.0, 9.73, 7.82], [-0.01, 6.52, 8.13], [-2.35, 3.47, 7.84], [2.35, 8.06, 9.31], [-2.35, 4.7, 9.81], [-0.0, 6.69, 11.21], [-0.01, 9.92, 11.27], [2.35, 6.62, 11.2], [-2.35, 4.98, 12.85], [-2.35, 1.66, 12.85], [0.0, 9.96, 14.51], [0.0, 6.64, 14.51], [-2.35, 3.32, 14.51], [-2.35, 1.66, 16.18], [-2.35, 4.98, 16.18], [0.0, 6.64, 17.84], [-4.7, 3.32, 17.84], [2.35, 6.64, 17.84], [-2.35, 4.98, 19.5], [-2.35, 1.66, 19.5], [-4.7, 3.32, 21.16], [0.0, 6.64, 21.16], [-2.35, 3.32, 21.16], [-2.35, 1.66, 22.82], [-2.35, 4.98, 22.82], [-0.02, 6.73, 24.3], [-0.04, 9.87, 24.17], [2.29, 6.59, 24.59], [-2.83, 4.63, 25.96], [-1.98, 1.66, 26.3], [-0.25, 9.11, 28.76], [-0.18, 6.09, 29.58], [-2.78, 3.2, 27.85], [-2.85, 5.19, 28.99], [-0.07, 8.08, 50.81], [-2.26, 4.98, 50.82], [-4.11, 3.64, 50.2], [-3.65, 8.29, 50.31], [-5.4, 7.16, 49.9], [-3.17, 10.32, 49.9], [-2.27, 2.33, 49.74], [-1.85, 7.02, 49.77], [-1.33, 9.78, 48.75], [-4.28, 5.61, 48.75], [0.56, 7.23, 48.06], [-1.25, 4.67, 48.06], [-6.43, 5.27, 47.3], [-2.39, 7.4, 47.28], [-3.01, 5.36, 46.96], [-0.67, 8.67, 46.96], [-3.63, 3.29, 46.69], [0.47, 5.37, 46.58], [-1.83, 10.08, 45.77], [-4.73, 5.97, 45.77], [-0.03, 7.64, 45.09], [-1.83, 5.1, 45.09], [-4.23, 3.71, 44.24], [-3.62, 8.26, 44.22], [-5.34, 6.99, 43.93], [-2.99, 10.31, 43.93], [-2.38, 2.4, 43.63], [-1.76, 6.95, 43.61], [-1.27, 9.67, 42.76], [-4.17, 5.56, 42.76], [0.53, 7.22, 42.08], [-1.27, 4.69, 42.08], [-6.46, 5.29, 41.23], [-2.38, 7.39, 41.21], [-2.99, 5.33, 40.91], [-0.65, 8.65, 40.91], [-3.62, 3.28, 40.62], [0.47, 5.37, 40.6], [-1.83, 10.08, 39.75], [-4.73, 5.97, 39.75], [-0.03, 7.64, 39.07], [-1.83, 5.1, 39.07], [-4.23, 3.71, 38.22], [-3.62, 8.26, 38.2], [-5.34, 6.99, 37.91], [-2.99, 10.31, 37.91], [-2.38, 2.4, 37.61], [-1.76, 6.95, 37.58], [-1.27, 9.67, 36.74], [-4.17, 5.56, 36.74], [0.49, 7.25, 36.1], [-1.28, 4.74, 36.11], [-6.46, 5.3, 35.26], [-2.41, 7.42, 35.07], [-2.98, 5.34, 34.91], [-0.65, 8.65, 34.92], [-3.62, 3.29, 34.65], [0.51, 5.36, 34.65], [-1.84, 10.07, 33.7], [-4.74, 5.98, 33.69], [0.06, 7.56, 33.14], [-1.72, 5.08, 33.13], [-4.08, 3.62, 32.27], [-3.84, 8.43, 31.9], [-5.3, 6.83, 31.87], [-2.83, 10.34, 31.89], [-2.27, 2.32, 31.67], [-1.84, 7.1, 31.8], [-1.1, 9.4, 30.96], [-3.78, 5.57, 30.98], [-4.77, 11.4, 50.81], [-6.96, 8.3, 50.82], [-8.81, 6.96, 50.2], [1.05, 4.97, 50.31], [-0.71, 3.84, 49.9], [1.53, 7.0, 49.9], [-6.96, 5.65, 49.74], [-6.54, 10.34, 49.77], [3.37, 6.46, 48.75], [0.42, 2.28, 48.75], [-4.14, 10.55, 48.06], [-5.95, 7.99, 48.06], [-1.73, 1.95, 47.3], [2.3, 4.08, 47.28], [-7.71, 8.68, 46.96], [-5.37, 11.99, 46.96], [-8.32, 6.61, 46.69], [-4.23, 8.7, 46.58], [2.87, 6.76, 45.77], [-0.03, 2.65, 45.77], [-4.72, 10.96, 45.09], [-6.53, 8.42, 45.09], [-8.93, 7.03, 44.24], [1.08, 4.94, 44.22], [-0.65, 3.67, 43.93], [1.7, 6.99, 43.93], [-7.07, 5.72, 43.63], [-6.46, 10.27, 43.61], [3.43, 6.35, 42.76], [0.53, 2.24, 42.76], [-4.17, 10.54, 42.08], [-5.96, 8.01, 42.08], [-1.76, 1.97, 41.23], [2.32, 4.06, 41.21], [-7.69, 8.65, 40.91], [-5.34, 11.97, 40.91], [-8.31, 6.6, 40.62], [-4.23, 8.69, 40.6], [2.87, 6.76, 39.75], [-0.03, 2.65, 39.75], [-4.72, 10.96, 39.07], [-6.53, 8.42, 39.07], [-8.93, 7.03, 38.22], [1.08, 4.94, 38.2], [-0.65, 3.67, 37.91], [1.7, 6.99, 37.91], [-7.07, 5.72, 37.61], [-6.46, 10.27, 37.58], [3.43, 6.35, 36.74], [0.53, 2.24, 36.74], [-4.13, 10.56, 36.03], [-5.97, 7.96, 36.03], [-1.77, 1.95, 35.22], [2.4, 3.99, 35.18], [-7.7, 8.61, 34.86], [-5.32, 11.97, 34.85], [-8.27, 6.56, 34.48], [-4.31, 8.74, 34.51], [2.89, 6.76, 33.73], [-0.05, 2.6, 33.72], [-4.66, 10.9, 33.0], [-6.48, 8.33, 33.0], [-8.99, 7.04, 32.06], [1.19, 4.84, 32.43], [-0.59, 3.66, 31.93], [1.73, 6.92, 31.9], [-7.1, 5.74, 31.22], [-6.54, 10.24, 31.57], [3.37, 5.9, 30.91], [0.8, 2.41, 30.85]], "relaxed_positions_A": [[-7.05, 5.43, 6.78], [-4.7, 9.73, 7.82], [-4.7, 6.52, 8.13], [-2.35, 10.11, 7.84], [-2.35, 8.06, 9.31], [-2.35, 11.34, 9.81], [-4.7, 6.69, 11.21], [-4.7, 9.92, 11.27], [-2.35, 6.62, 11.2], [-7.05, 4.98, 12.85], [-2.35, 8.3, 12.85], [-4.7, 9.96, 14.51], [-4.7, 6.64, 14.51], [-2.35, 9.96, 14.51], [-2.35, 8.3, 16.18], [-7.05, 4.98, 16.18], [-4.7, 6.64, 17.84], [-4.7, 9.96, 17.84], [-2.35, 6.64, 17.84], [-7.05, 4.98, 19.5], [-2.35, 8.3, 19.5], [-4.7, 9.96, 21.16], [-4.7, 6.64, 21.16], [-2.35, 9.96, 21.16], [-2.35, 8.3, 22.82], [-7.05, 4.98, 22.82], [-4.71, 6.83, 24.34], [-4.71, 9.94, 24.44], [-2.34, 6.6, 24.56], [-6.64, 4.78, 25.98], [-2.5, 8.23, 26.25], [-4.62, 9.95, 27.73], [-4.7, 6.74, 27.42], [-2.27, 10.08, 27.86], [-6.87, 5.5, 28.95], [2.34, 5.43, 6.78], [-0.0, 3.08, 7.82], [-4.7, 13.17, 8.13], [2.34, 3.47, 7.84], [-7.05, 8.06, 9.31], [2.35, 4.7, 9.81], [-0.0, 0.04, 11.21], [-0.01, 3.27, 11.27], [-7.05, 6.62, 11.2], [2.35, 4.98, 12.85], [-7.05, 8.3, 12.85], [0.0, 3.32, 14.51], [0.0, 0.0, 14.51], [2.35, 3.32, 14.51], [-7.05, 8.3, 16.18], [2.35, 4.98, 16.18], [0.0, 0.0, 17.84], [0.0, 3.32, 17.84], [-7.05, 6.64, 17.84], [2.35, 4.98, 19.5], [-7.05, 8.3, 19.5], [0.0, 3.32, 21.16], [0.0, 0.0, 21.16], [2.35, 3.32, 21.16], [-7.05, 8.3, 22.82], [2.35, 4.98, 22.82], [-4.64, 13.14, 24.58], [-0.03, 3.31, 24.36], [-7.01, 6.63, 24.47], [2.23, 4.61, 25.88], [-7.02, 8.12, 26.33], [0.37, 2.94, 28.7], [-9.14, 6.67, 27.55], [2.47, 3.66, 27.98], [2.62, 5.83, 28.84], [-2.35, 5.43, 6.78], [-0.0, 9.73, 7.82], [-0.01, 6.52, 8.13], [-2.35, 3.47, 7.84], [2.35, 8.06, 9.31], [-2.35, 4.7, 9.81], [-0.0, 6.69, 11.21], [-0.01, 9.92, 11.27], [2.35, 6.62, 11.2], [-2.35, 4.98, 12.85], [-2.35, 1.66, 12.85], [0.0, 9.96, 14.51], [0.0, 6.64, 14.51], [-2.35, 3.32, 14.51], [-2.35, 1.66, 16.18], [-2.35, 4.98, 16.18], [0.0, 6.64, 17.84], [-4.7, 3.32, 17.84], [2.35, 6.64, 17.84], [-2.35, 4.98, 19.5], [-2.35, 1.66, 19.5], [-4.7, 3.32, 21.16], [0.0, 6.64, 21.16], [-2.35, 3.32, 21.16], [-2.35, 1.66, 22.82], [-2.35, 4.98, 22.82], [-0.02, 6.69, 24.36], [-0.06, 9.9, 24.19], [2.31, 6.6, 24.63], [-2.91, 4.65, 25.99], [-1.93, 1.71, 26.28], [-0.29, 9.1, 28.76], [-0.16, 6.01, 29.73], [-2.83, 3.21, 27.87], [-2.84, 5.2, 29.01], [-0.06, 8.08, 50.83], [-2.25, 4.98, 50.84], [-4.11, 3.64, 50.22], [-3.64, 8.29, 50.33], [-5.4, 7.16, 49.92], [-3.16, 10.32, 49.92], [-2.26, 2.33, 49.76], [-1.84, 7.02, 49.79], [-1.32, 9.78, 48.77], [-4.27, 5.61, 48.77], [0.57, 7.23, 48.08], [-1.24, 4.67, 48.08], [-6.42, 5.27, 47.32], [-2.39, 7.4, 47.29], [-3.01, 5.36, 46.98], [-0.66, 8.67, 46.98], [-3.62, 3.29, 46.71], [0.48, 5.38, 46.6], [-1.82, 10.08, 45.79], [-4.72, 5.97, 45.79], [-0.02, 7.64, 45.11], [-1.82, 5.1, 45.11], [-4.22, 3.71, 44.26], [-3.61, 8.26, 44.24], [-5.34, 6.99, 43.95], [-2.99, 10.31, 43.95], [-2.37, 2.4, 43.65], [-1.76, 6.95, 43.62], [-1.26, 9.67, 42.78], [-4.16, 5.56, 42.78], [0.54, 7.22, 42.1], [-1.26, 4.69, 42.1], [-6.45, 5.29, 41.25], [-2.37, 7.39, 41.23], [-2.99, 5.33, 40.93], [-0.64, 8.65, 40.93], [-3.61, 3.28, 40.64], [0.48, 5.37, 40.62], [-1.82, 10.08, 39.77], [-4.72, 5.97, 39.77], [-0.02, 7.64, 39.09], [-1.82, 5.1, 39.09], [-4.22, 3.71, 38.24], [-3.61, 8.26, 38.22], [-5.34, 6.99, 37.92], [-2.99, 10.31, 37.92], [-2.37, 2.4, 37.63], [-1.76, 6.95, 37.6], [-1.26, 9.67, 36.76], [-4.16, 5.56, 36.75], [0.48, 7.25, 36.14], [-1.29, 4.75, 36.15], [-6.45, 5.28, 35.27], [-2.41, 7.42, 35.1], [-2.97, 5.34, 34.94], [-0.64, 8.64, 34.95], [-3.64, 3.3, 34.69], [0.52, 5.34, 34.69], [-1.82, 10.04, 33.72], [-4.71, 5.98, 33.73], [0.08, 7.55, 33.19], [-1.7, 5.06, 33.18], [-4.05, 3.6, 32.28], [-3.85, 8.44, 31.94], [-5.28, 6.82, 31.92], [-2.81, 10.33, 31.91], [-2.22, 2.29, 31.79], [-1.84, 7.09, 31.84], [-1.1, 9.4, 31.0], [-3.78, 5.58, 31.03], [-4.76, 11.4, 50.83], [-6.95, 8.3, 50.84], [-8.8, 6.96, 50.22], [1.05, 4.97, 50.33], [-0.7, 3.84, 49.92], [1.53, 7.0, 49.92], [-6.96, 5.65, 49.76], [-6.54, 10.34, 49.79], [3.38, 6.46, 48.77], [0.43, 2.28, 48.77], [-4.13, 10.55, 48.08], [-5.94, 7.99, 48.08], [-1.72, 1.95, 47.32], [2.31, 4.08, 47.29], [-7.7, 8.68, 46.98], [-5.36, 11.99, 46.98], [-8.32, 6.61, 46.71], [-4.22, 8.7, 46.6], [2.88, 6.76, 45.79], [-0.02, 2.65, 45.79], [-4.72, 10.96, 45.11], [-6.52, 8.42, 45.11], [-8.92, 7.03, 44.26], [1.09, 4.94, 44.24], [-0.64, 3.67, 43.95], [1.71, 6.99, 43.95], [-7.07, 5.72, 43.65], [-6.45, 10.27, 43.62], [3.44, 6.35, 42.78], [0.54, 2.24, 42.78], [-4.16, 10.54, 42.1], [-5.96, 8.01, 42.1], [-1.75, 1.97, 41.25], [2.33, 4.07, 41.23], [-7.68, 8.65, 40.93], [-5.34, 11.97, 40.93], [-8.31, 6.6, 40.64], [-4.22, 8.69, 40.62], [2.88, 6.76, 39.77], [-0.02, 2.65, 39.77], [-4.72, 10.96, 39.09], [-6.52, 8.42, 39.09], [-8.92, 7.03, 38.24], [1.09, 4.94, 38.22], [-0.64, 3.67, 37.92], [1.71, 6.99, 37.92], [-7.07, 5.72, 37.63], [-6.45, 10.27, 37.6], [3.44, 6.35, 36.76], [0.54, 2.24, 36.75], [-4.12, 10.56, 36.07], [-5.95, 7.97, 36.06], [-1.76, 1.96, 35.2], [2.43, 3.98, 35.21], [-7.68, 8.6, 34.88], [-5.3, 11.96, 34.87], [-8.26, 6.56, 34.55], [-4.29, 8.74, 34.53], [2.9, 6.73, 33.78], [-0.01, 2.61, 33.77], [-4.62, 10.91, 33.05], [-6.48, 8.31, 33.04], [-8.97, 7.04, 32.09], [1.22, 4.82, 32.49], [-0.55, 3.66, 31.97], [1.74, 6.89, 31.95], [-7.08, 5.74, 31.29], [-6.51, 10.23, 31.59], [3.38, 5.91, 30.96], [0.82, 2.41, 30.9]], "largest_force_eV_per_A": 0.022}, "notes_on_the_results": {"warnings": ["Ca₃PN's bare levels, and so the dipole, are those of its partly filled plane, and may be far from a real surface's. So may the line-up, where the crystals hardly bond.", "The joined cell has rearranged, moving an atom of P in Ca₃PN by 2.0 Å, and another search could end elsewhere.", "The crystals have begun to react or mix, and the values include that. These atoms have lost at least half of their shortest bonds to their own crystal, and are bonded to the other: 1 Ca of Ca₃PN (from N to O) and 1 P of Ca₃PN (from Ca to La)."]}, "run_times": ["structure search with the learned potential PET-MAD and D3 (245 atoms): 478 s on 16 vCPUs (AMD EPYC).", "r²SCAN+rVV10 potentials and edges of a bulk crystal in our DFT code (5 atoms): 4 s on 16 vCPUs (AMD EPYC).", "HSE06 band edges of a bulk crystal in our DFT code (5 atoms): 7 s on 16 vCPUs (AMD EPYC).", "r²SCAN+rVV10 potentials and edges of a bulk crystal in our DFT code (20 atoms): 13 s on 16 vCPUs (AMD EPYC).", "HSE06 band edges of a bulk crystal in our DFT code (20 atoms): 108 s on 60 vCPUs (AMD EPYC).", "r²SCAN+rVV10 relaxation of a slab in our DFT code, 4 runs (140 to 245 atoms): 1,223 to 12,506 s each on 16 vCPUs (Intel Xeon).", "r²SCAN+rVV10 single point of a slab in our DFT code (245 atoms): 1,006 s on 60 vCPUs (Intel Xeon).", "r²SCAN+rVV10 relaxation of a slab in our DFT code (105 atoms): 83 s on 16 vCPUs (AMD EPYC).", "r²SCAN+rVV10 single point of a slab in our DFT code (105 atoms): 137 s on 16 vCPUs (Intel Xeon).", "r²SCAN+rVV10 single point of a slab in our DFT code (140 atoms): 621 s on 16 vCPUs (Intel Xeon)."]}